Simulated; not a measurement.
{"series": "Competing phases: a (hkl) superlattice of perovskite BaTiO₃ and BaSnO₃, with 1 and 1 planes of cations in turn, stress-free", "what_changes": "the layers' plane", "about": "These values are gathered from the members' own records, and the series may have further members that aren't given here. A pair of members is compared in the methods that have both. The methods disagree on it if two put it in opposite orders, each by more than any stated margin, and it's otherwise too close to tell if one is within that margin. Signs are counted likewise. A percentage is null where the mean size is within the margin. Agreement between methods doesn't show that they're right.", "quantities": [{"quantity": "its energy over the compounds into which it could split, in meV per formula unit", "methods_and_checks": ["DFT in VASP at 0 K, in small ordered cells, from structures that the learned potential PET-MAD proposed. Each functional has its own relaxations, but for HSE06, which is on the r²SCAN+rVV10 structures. For such cells it has no check against measurements."], "members": [{"member": "(001)", "r²SCAN+rVV10": -1.3, "PBEsol": 1.1, "LDA": 7.2, "HSE06": -4.8}, {"member": "(110)", "r²SCAN+rVV10": -19.0, "PBEsol": -22.2, "LDA": -19.9, "HSE06": -18.2}, {"member": "(111)", "r²SCAN+rVV10": -24.0, "PBEsol": -34.4, "LDA": -45.1, "HSE06": -7.3}], "agreement": {"margin": 1.5, "all methods": {"on_each_member's_sign": {"agree": 2, "disagree": 1}, "on_each_pair's_order": {"agree": 2, "disagree": 1}}, "PBEsol against r²SCAN+rVV10": {"on_each_member's_sign": {"agree": 2, "disagree": 0, "too_close_to_tell": 1}, "on_each_pair's_order": {"agree": 3, "disagree": 0}, "mean_difference": -3.73, "mean_absolute_difference_as_percent_of_the_mean_size": 36.1, "mean_absolute_difference_in_changes_between_members_as_percent_of_their_mean_size": 56.4}, "LDA against r²SCAN+rVV10": {"on_each_member's_sign": {"agree": 2, "disagree": 0, "too_close_to_tell": 1}, "on_each_pair's_order": {"agree": 3, "disagree": 0}, "mean_difference": -4.5, "mean_absolute_difference_as_percent_of_the_mean_size": 68.8, "mean_absolute_difference_in_changes_between_members_as_percent_of_their_mean_size": 130.4}, "HSE06 against r²SCAN+rVV10": {"on_each_member's_sign": {"agree": 2, "disagree": 0, "too_close_to_tell": 1}, "on_each_pair's_order": {"agree": 2, "disagree": 1}, "mean_difference": 4.67, "mean_absolute_difference_as_percent_of_the_mean_size": 47.4, "mean_absolute_difference_in_changes_between_members_as_percent_of_their_mean_size": 89.0}}}]}